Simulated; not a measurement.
{"formula": "EuPdPtAl2", "space_group": "P4/nmm", "property": "orbital make-up of the electronic states", "method": {"name": "r²SCAN, with Löwdin's projections of the states", "program": "our DFT code", "known_error": "In our tests on 61 crystals, our DFT code and VASP agreed within 0.05 eV on a centre and 1 point on a share nine times in ten, but another choice of orbitals often changes a share by 10 to 60% of itself, and typically moves a centre by 0.1 eV, or by 0.3 for an early metal's d and 0.7 for a metal's p."}, "notes": ["Our DFT code projects the states on free atoms' orbitals, made orthogonal by Löwdin's method, and our own script averages over energy, so counts and shares are approximate.", "A shell's centre is the mean energy of the middle 80% of its filled states, over all its element's atoms, and its marks are the means around their 10% and 90% points. Its count includes its share of the bonds, so a formally empty shell has one too.", "Energies are from the Fermi level, and states are counted down to −12 eV, or −17 for Eu 5d and Al 3p. A shell may have gaps between its marks, so its centre is a mean and needn't be a level. Weight in a distant band can pull a mark far out, and the centre too.", "Densities of states are of both spins, and are converged to about 5%, except beside narrow peaks and in dips. Those at the Fermi level are averaged over about 0.1 eV, so beside a steep edge they take in its tail.", "The rest of the states lies in shells that aren't named, such as most elements' outer s, or in no orbital, as between the atoms. Most metals' empty p shells aren't projected on, so their neighbours' counts and shares take in part of that weight.", "The d shell of Eu is wide enough to take in part of the neighbours' states, so its weight in the filled states and at the Fermi level can be too high.", "These states are calculated without spin–orbit coupling, which would split Eu 4f and Pt 5d.", "The remaining notes are on the crystal's structure and ground state.", "r²SCAN puts Eu's filled 4f levels too high, which narrows the gap of a compound of divalent Eu or closes it, and its volume can be 5% too small.", "r²SCAN can choose the wrong magnetic order in a metal."], "caution": "The crystal's structure or ground state is in some doubt; see the notes after the results.", "values": {"filled_shells": {"Eu 5d": {"electrons_per_atom": 1.7, "centre_eV": -3.14, "lower_mark_eV": -6.7, "upper_mark_eV": -0.3}, "Eu 4f": {"electrons_per_atom": 6.8, "centre_eV": -0.36, "lower_mark_eV": -0.5, "upper_mark_eV": -0.2}, "Pd 4d": {"electrons_per_atom": 9.3, "centre_eV": -3.7, "lower_mark_eV": -5.0, "upper_mark_eV": -2.5}, "Pt 5d": {"electrons_per_atom": 9.0, "centre_eV": -3.89, "lower_mark_eV": -5.1, "upper_mark_eV": -2.7}, "Al 3p": {"electrons_per_atom": 2.0, "centre_eV": -3.19, "lower_mark_eV": -6.3, "upper_mark_eV": -0.4}}, "states_at_the_fermi_level_per_eV_per_atom": 0.71, "mean_states_per_eV_per_atom_in_ranges_from_the_fermi_level": {"−1.5 to 0 eV": 1.28, "−0.3 to 0 eV": 1.46, "0 to 0.3 eV": 0.7, "0 to 1.5 eV": 0.5}, "shares_at_the_fermi_level_percent": {"Al 3p": 32, "Eu 4f": 24, "Eu 5d": 20, "Pd 4d": 7, "Pt 5d": 7, "the rest": 11}, "states_at_the_fermi_level_per_eV_per_atom_of_its_element": {"Eu 5d": 0.7, "Eu 4f": 0.84, "Pd 4d": 0.26, "Pt 5d": 0.24, "Al 3p": 0.56}}, "structure": {"origin_choice": 2, "cell": {"a": 4.342, "c": 10.193}, "sites": [["Eu", "2c", 0.25, 0.25, 0.2483], ["Pd", "2a", 0.75, 0.25, 0], ["Pt", "2c", 0.25, 0.25, 0.6314], ["Al", "2b", 0.75, 0.25, 0.5], ["Al", "2c", 0.25, 0.25, 0.8772]], "relaxed_in": "r²SCAN", "starting_structure": "a guess, made by putting other elements into another crystal's structure, and relaxing or resizing it with learned potentials"}, "ground_state": {"method": "r²SCAN", "program": "our DFT code", "energy_above_hull_meV_per_atom": 0, "magnetic_order": "antiferromagnetic"}, "notes_on_the_results": {"notes": ["Within 1.5 eV of the Fermi level the density of states, per eV and atom and averaged over about 0.1 eV, is highest (5.70) at −0.35 eV. It stays above half of that from −0.47 to −0.23 eV. Within 1.5 eV of the Fermi level it is lowest (0.26) at the lower end of that range.", "The remaining notes are on the crystal's structure and ground state.", "In its magnetic order, a distortion strains the crystal by up to 0.8%, which is averaged out in the structure that is given."]}, "run_times": {"this_property": ["Our DFT code, r²SCAN single point with density of states (20 atoms, 144 k-points, 847-point k-mesh for the density of states, spin-polarised): 94 s on 16 vCPUs (AMD EPYC)."]}}